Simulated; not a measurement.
{"title": "Sb (adatom) + As (top layer) → Sb (top layer) + As (adatom), on AlAs(110)", "sort": "incorporation of an adatom", "process": "epitaxy on AlAs from the vapour, or its doping, pretreatment or contamination", "equation": "Sb (adatom) + As (top layer) → Sb (top layer) + As (adatom)", "surface": "AlAs(110): unreconstructed, and the face of cleavage rather than the usual one of growth. It is clean.", "series": [{"series": "incorporation of an adatom, as the crystal changes (dopant: Sb; its sublattice: anion sites; face: (110); cover: none)", "what_changes": "the crystal", "here": "AlAs"}, {"series": "incorporation of an adatom, as the dopant changes (its sublattice: anion sites; crystal: AlAs; face: (110); cover: none)", "what_changes": "the dopant", "here": "Sb"}], "method": {"slab": "The slab has 5 atomic layers, and was built at the bulk's r²SCAN+rVV10 lattice constants. Its lowest layer is held, as is the underside's ending of H. The top's reconstruction and cover were chosen, and weren't tested against others. For this record DFT relaxed all but the 24 held atoms of the slab's 73 (Al₃₀SbAs₃₀H₁₂), in a periodic cell of 12.02 by 11.33 Å at 90° (1.36 nm²) that is 25 Å high.", "dft": "Plane-wave PAW DFT in our DFT code, with a cutoff of 510 eV (around which the plane waves fade out), a 2×2 mesh of k-points shifted from Γ by 0.5 and 0.5 of a step, Gaussian smearing of 0.02 eV and a dipole correction. Structures were converged on r²SCAN+rVV10's own forces, to 0.03 eV/Å unless a doubt says otherwise, by our optimiser, in which a learned potential only chooses the next point. Each energy is then a single point with a search for lower electronic states, magnetic ones included. The values in HSE06-D3(BJ), rev-vdW-DF2 and RPBE are such single points on r²SCAN+rVV10's structures, and not those methods' own minima or saddles. RPBE has no dispersion term, so can put a state that dispersion binds, as it does a large adsorbed molecule, far too high.", "search": "Where a state's sites or forms were searched, that was done with the potential PET-MAD (PET-MAD-S 1.6, learned from r²SCAN without spin), with D3(BJ) added. DFT relaxed the lowest few, and its lowest is given, passing over any that were seen to have split or swapped atoms. A lower form may exist.", "warnings": "The optimiser's points go through the program's interface for dynamics, which can warn of a trajectory's energy whenever the search jumps to an unrelated structure. A real change of electronic state at a given structure shows against its single point, and is then listed as a doubt."}, "known_errors": ["This sort of energy hasn't been checked against measurements.", "On our structures, mostly of non-metals, VASP's single points repeated 133 of r²SCAN+rVV10's barriers to 0.008 eV on average (1% of their mean size), and 159 reaction energies to 0.012 eV (1%). A finer k-mesh moved such values by under 0.01 eV on average (under 1%), and by 0.17 eV at most.", "Energies are electronic ones, extrapolated to no smearing, with no zero-point, thermal or entropy terms and no spin–orbit coupling. They hold for this slab and coverage, and the slab's size wasn't varied for this case."], "values": [{"quantity": "incorporation energy", "definition": "The change in energy as an adatom of Sb and one As atom of the top layer swap roles, which is negative where that is favoured. Each adatom is in the lowest place that was found near the site, other than those in which it enters the lattice, which can be lower. No path between the two was calculated.", "eV": {"r²SCAN+rVV10": 0.53, "HSE06-D3(BJ)": 0.52, "rev-vdW-DF2": 0.52, "RPBE": 0.5}, "agreement": "The slab's 3 methods with dispersion agree on the sign, and span 0.01 eV, or 2% of r²SCAN+rVV10's value. RPBE, without dispersion, has the same sign as r²SCAN+rVV10."}], "states": {"about": "All of these are r²SCAN+rVV10's, unless a key names another method. An atom's number is its place in the cell, and a bonded neighbour is any atom within about 1.3 times the sum of the covalent radii, which at a saddle can be a mere contact. Atoms' moments are Hirshfeld's. A slab's gap and edges are those of the whole thin slab at its k-points, surface states and underside included, so they aren't the material's own. Those points omit Γ, so they can overstate even the slab's gap, and serve only to compare states. The dipole is the whole cell's, and is positive where its positive end is on top.", "each": [{"state": "Sb as an adatom", "formula": "Al₃₀SbAs₃₀H₁₂", "forms_relaxed_by_dft": 3, "bonded_neighbours_Å": {"Sb73": "As4 2.79, As10 3.27, Al1 2.87, Al2 2.87", "As4": "Al7 2.46, Al8 2.46, Al16 2.51, Sb73 2.79"}, "bader_charges_e": {"Sb73": -0.33, "As4": -1.75}, "moments_muB": {"cell": 1.0, "Sb73": 0.58, "As10": 0.13}, "gap_eV": {"r²SCAN+rVV10": 0.88, "HSE06-D3(BJ)": 1.21}, "band_edges_from_the_vacuum_eV": {"r²SCAN+rVV10": {"highest_filled": -5.28, "lowest_empty": -4.39}, "HSE06-D3(BJ)": {"highest_filled": -5.44, "lowest_empty": -4.23}}, "dipole_e_Å": 0.1, "positions_Å": "Al1 0.09 -0.21 15.11; Al2 3.92 -0.21 15.11; As4 2.00 3.95 15.35; Al7 -0.11 5.12 14.85; Al8 4.11 5.12 14.85; As10 2.00 -1.70 15.51; Al16 2.00 2.71 13.17; Sb73 2.00 1.41 16.50"}, {"state": "Sb in the top layer, and the As atom that it displaced as an adatom nearby", "formula": "Al₃₀SbAs₃₀H₁₂", "forms_relaxed_by_dft": 8, "bonded_neighbours_Å": {"As73": "Al8 2.50, Al9 2.52, As5 2.51", "Sb4": "Al7 2.61, Al8 2.62, Al16 2.69"}, "bader_charges_e": {"As73": -0.72, "Sb4": -1.61}, "moments_muB": {"cell": 1.0, "As73": 0.57, "As5": 0.15}, "gap_eV": {"r²SCAN+rVV10": 0.93, "HSE06-D3(BJ)": 1.35}, "band_edges_from_the_vacuum_eV": {"r²SCAN+rVV10": {"highest_filled": -5.59, "lowest_empty": -4.66}, "HSE06-D3(BJ)": {"highest_filled": -5.8, "lowest_empty": -4.44}}, "dipole_e_Å": 0.06, "positions_Å": "Sb4 2.02 3.98 15.85; As5 6.05 3.80 15.48; Al7 -0.08 5.25 14.97; Al8 4.11 5.39 15.11; Al9 8.02 5.31 15.03; Al16 2.01 2.79 13.43; As73 6.10 6.12 16.44"}]}, "run_times": ["relaxations with the learned potential PET-MAD and D3(BJ), 2 runs (73 atoms): 90 to 92 s each on 8 vCPUs (AMD EPYC).", "r²SCAN+rVV10 relaxation in our DFT code, with the learned potential PET-MAD choosing the steps, 11 runs (73 atoms): 192 to 871 s each on 16 vCPUs (AMD EPYC, AMD EPYC 9755, Intel Xeon, Intel Xeon 6975P-C).", "r²SCAN+rVV10 single point in our DFT code, with a search for lower electronic states, 11 runs (73 atoms): 110 to 353 s each on 16 vCPUs (AMD EPYC, Intel Xeon).", "rev-vdW-DF2 single point in our DFT code, with a search for lower electronic states, 2 runs (73 atoms): 73 to 241 s each on 16 vCPUs (AMD EPYC 9R45, Intel Xeon).", "RPBE single point in our DFT code, with a search for lower electronic states, 2 runs (73 atoms): 107 to 170 s each on 16 vCPUs (AMD EPYC 9755, Intel Xeon).", "HSE06-D3(BJ) single point in our DFT code, with a search for lower electronic states, 2 runs (73 atoms): 696 to 1,347 s each on 16 vCPUs (Intel Xeon, Intel Xeon 6975P-C)."]}